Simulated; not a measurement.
{"property": "how strain changes a point defect's energies", "host": "θ-Al2O3", "formula": "Al2O3", "defect": "Si on a site of Al paired with a vacancy of O", "symbol": "Si_Al–v_O", "method": "Plane-wave PAW DFT, in a supercell of 190 sites with one k-point away from Γ, Gaussian smearing of 0.01 eV and no symmetry, at 0 K and without vibrations, dispersion or spin–orbit coupling. Each charge starts from its own lowest site, structure and spin, which a search of many sites, rebonded shapes and random moves had found in r²SCAN and HSE06, without strain and with an older build. HSE06 relaxed the atoms to 0.005 eV/Å without strain, and to 0.01 at each strain of the series. DD-r²SCAN and r²SCAN each moved the atoms again, without strain. Each method has its own lattice and elastic constants, and its cutoff's middle is 510 eV in HSE06, 570 eV in DD-r²SCAN and 570 eV in r²SCAN. DD-r²SCAN is a dielectric-dependent global hybrid on r²SCAN, whose 33.2% of exact exchange is the inverse of r²SCAN's optical permittivity. Each relaxed cell was searched for lower electronic states, with an open shell's net spin held. A strained one starts from the unstrained structure and magnetic order, so another form may come lower under strain. Dipoles come from the stress less the perfect supercell's, averaged over the defect's own symmetry. Charged formation energies have Kumagai and Oba's correction, with r²SCAN's static permittivity and its slope in the strain. Their dipoles take the band edge's own slope, in place of the program's estimated offset.", "known_error": "Against measurements, and as a share of their mean size, HSE06 missed the volumes of 12 dopants in Si, Ge, GaAs and diamond by 20% on average, the pressure shifts of 16 levels in Si, Ge, GaAs and InP by 19%, and the traceless dipoles of 6 defects in Si and diamond by 26%, with every clear sign right. Most of those levels' shifts are largely the band's own. No other host was checked, and so no oxide or nitride.", "definitions": "Strain and stress are positive in tension. The conventional cell's a lies along x and its b in the plane of x and y, and tensors are listed as xx, yy, zz, yz, xz and xy. The elastic dipole is minus the formation energy's slope in the strain, with the atoms' chemical potentials fixed. The relaxation volume is that energy's slope in the pressure, where 1 Å³ is 6.24 meV/GPa. It's the crystal's change of volume at a fixed number of sites. An atom's listed neighbours are only its nearest, and may leave out bonds that are over about a tenth longer. So these volumes and the series leave out the new site that a vacancy's atom may take elsewhere, which its formation volume and enthalpy would include. A charged defect's values depend on where its electrons go, and have the Fermi level tied to the valence band's top unless they name the conduction band. Where a strain splits either edge, dipoles and slopes take its mean, while the series takes the highest valence state and the lowest conduction one. Under biaxial strain the crystal is a film on the named plane with a free face, and under uniaxial stress a bar along the named direction with free sides, both by linear elasticity. The values hold only for the printed form and its copies under the host's symmetry. Any form on an unlike site or along an unlike bond wasn't strained, though it can lie close in energy and have slopes of the other sign.", "notes": ["By the search it can also take the charge -4 and +3, at which it wasn't strained.", "All the methods share a supercell and k-point that needn't have the host's symmetry. Where an unpaired electron has nearly equal orbitals to choose from, that can pick one or turn the dipole."], "host_crystal": {"space_group": "C2/m", "a_b_c_Å": {"HSE06": [11.802, 2.908, 5.615], "DD-r²SCAN": [11.706, 2.886, 5.578], "r²SCAN": [11.809, 2.91, 5.621]}, "β_in_HSE06_degrees": 104.1, "volume_per_atom_Å3": {"HSE06": 9.35, "DD-r²SCAN": 9.14, "r²SCAN": 9.37}, "bulk_modulus_GPa": {"HSE06": 203, "DD-r²SCAN": 219, "r²SCAN": 203}, "elastic_constants_in_HSE06_GPa": {"C11": 295, "C12": 123, "C13": 148, "C15": -30, "C22": 427, "C23": 72, "C25": 16, "C33": 443, "C35": 16, "C44": 81, "C46": 23, "C55": 112, "C66": 132}, "band_gap_eV": {"HSE06": 6.6, "DD-r²SCAN": 8.9, "r²SCAN": 5.57}, "gap_under_pressure_meV_per_GPa": {"HSE06": 45.4, "DD-r²SCAN": 45.2, "r²SCAN": 44.9}, "dipole_to_add_per_unit_charge_for_the_conduction_band_in_HSE06_eV": [8.7, 9.1, 10.5, 0.0, -1.7, 0.0]}, "states": [{"charge": 1, "net_spin_μB": 0, "structure_in_HSE06": {"point_group_within_0.1_Å": "1", "in_words": "One Si has 3 O at 1.67 to 1.71 Å, and lies 0.17 Å from a site of Al, which in the perfect crystal has 4 neighbours at a mean 1.76 Å. A site of O, which in the perfect crystal has 3 neighbours at a mean 1.79 Å, is empty, with 1 Si at 1.61 Å, 1 Al at 1.65 Å and 1 Al at 2.06 Å from its middle.", "nearest_atoms_Å": ["Si -0.46 -0.64 -0.15", "Al -0.49 1.95 -0.14", "O -0.87 -0.81 -1.76", "O 0.39 -2.08 0.12", "O -1.72 -0.82 1.00", "Al 2.49 0.63 0.52"]}, "Bader_charges_and_volumes_in_HSE06": "Si +1.82 e and 11.5 Å³; the perfect host's Al +2.58 e and 3.3 Å³; the perfect host's O -1.72 e and 13.4 Å³", "elastic_dipole_eV": {"HSE06": [0.4, -10.2, -4.8, 0.1, 2.9, 0.5], "DD-r²SCAN": [0.4, -10.6, -5.1, 0.2, 2.9, 0.5], "r²SCAN": [0.2, -10.2, -4.6, 0.1, 2.6, 0.5]}, "relaxation_volume_Å3": {"HSE06": -3.2, "DD-r²SCAN": -3.2, "r²SCAN": -3.3}, "relaxation_volume_with_the_Fermi_level_at_the_conduction_band_Å3": {"HSE06": 4.0, "DD-r²SCAN": 4.1, "r²SCAN": 3.9}, "slopes_of_the_formation_energy": {"meV_per_%_of_biaxial_strain": {"(0 0 1)": {"HSE06": 68, "DD-r²SCAN": 70, "r²SCAN": 71}}, "meV_per_%_of_strain_under_uniaxial_stress": {"[1 0 0]": {"HSE06": -54, "DD-r²SCAN": -56, "r²SCAN": -51}}}}, {"charge": 0, "net_spin_μB": 1, "structure_in_HSE06": {"point_group_within_0.04_Å": "1", "in_words": "One Si has 3 O at 1.69 to 1.75 Å and 1 Al at 2.45 Å, and lies 0.22 Å from a site of Al, which in the perfect crystal has 4 neighbours at a mean 1.76 Å. A site of O, which in the perfect crystal has 3 neighbours at a mean 1.79 Å, is empty, with 1 Al at 1.46 Å, 1 Si at 1.66 Å and 1 Al at 1.92 Å from its middle. The host's other largest moves are Al by 0.30 Å. The largest moments, in μB, are 0.24 on Al, 0.21 on Al and 0.16 on Si.", "nearest_atoms_Å": ["Si -0.52 0.63 -0.16", "Al -0.30 -1.81 -0.09", "O -0.84 0.88 -1.80", "O 0.40 2.06 0.13", "O -1.72 0.90 1.07", "Al 2.41 -0.67 0.49"]}, "Bader_charges_and_volumes_in_HSE06": "Si +1.69 e and 10.7 Å³", "elastic_dipole_eV": {"HSE06": [0.3, -8.9, -3.3, -1.1, 0.5, -4.5], "DD-r²SCAN": [0.2, -9.5, -3.5, -1.2, 0.5, -4.6], "r²SCAN": [0.3, -9.0, -2.9, -1.1, 0.4, -4.2]}, "relaxation_volume_Å3": {"HSE06": -2.7, "DD-r²SCAN": -2.7, "r²SCAN": -2.7}, "slopes_of_the_formation_energy": {"meV_per_%_of_biaxial_strain": {"(0 0 1)": {"HSE06": 68, "DD-r²SCAN": 74, "r²SCAN": 71}}, "meV_per_%_of_strain_under_uniaxial_stress": {"[1 0 0]": {"HSE06": -37, "DD-r²SCAN": -38, "r²SCAN": -36}}}}, {"charge": -1, "net_spin_μB": 0, "structure_in_HSE06": {"point_group_within_0.1_Å": "1", "in_words": "One Si has 3 O at 1.71 to 1.76 Å and 1 Al at 2.42 Å, and lies 0.27 Å from a site of Al, which in the perfect crystal has 4 neighbours at a mean 1.76 Å. A site of O, which in the perfect crystal has 3 neighbours at a mean 1.79 Å, is empty, with 1 Al at 1.29 Å, 1 Si at 1.73 Å and 1 Al at 1.82 Å from its middle. The host's other largest moves are Al by 0.47 Å and O by 0.31 Å.", "nearest_atoms_Å": ["Si -0.56 -0.64 -0.17", "Al -0.08 1.73 -0.05", "O -0.84 -0.91 -1.84", "O 0.41 -2.07 0.12", "O -1.74 -0.95 1.10", "Al 2.36 0.76 0.43", "O 3.00 2.21 -0.67"]}, "Bader_charges_and_volumes_in_HSE06": "Si +1.67 e and 10.3 Å³", "elastic_dipole_eV": {"HSE06": [2.1, -2.4, -0.4, 2.1, -1.1, 8.9], "DD-r²SCAN": [2.1, -2.8, -0.5, 2.3, -1.1, 9.4], "r²SCAN": [2.3, -2.7, 0.1, 2.0, -1.1, 8.7]}, "relaxation_volume_Å3": {"HSE06": 0.0, "DD-r²SCAN": -0.1, "r²SCAN": 0.1}, "relaxation_volume_with_the_Fermi_level_at_the_conduction_band_Å3": {"HSE06": -7.3, "DD-r²SCAN": -7.3, "r²SCAN": -7.1}, "slopes_of_the_formation_energy": {"meV_per_%_of_biaxial_strain": {"(0 0 1)": {"HSE06": 3, "DD-r²SCAN": 7, "r²SCAN": 6}}, "meV_per_%_of_strain_under_uniaxial_stress": {"[1 0 0]": {"HSE06": -25, "DD-r²SCAN": -25, "r²SCAN": -25}}}}], "levels": [{"transition": "(+1/0)", "above_the_valence_band_eV": {"HSE06": 5.5, "DD-r²SCAN": 6.74, "r²SCAN": 4.6}, "growth_of_its_distance_from_the_valence_band_meV_per_GPa": {"HSE06": 3, "DD-r²SCAN": 3, "r²SCAN": 4}, "growth_of_its_distance_from_the_conduction_band_meV_per_GPa": {"HSE06": 42, "DD-r²SCAN": 42, "r²SCAN": 41}}, {"transition": "(0/-1)", "above_the_valence_band_eV": {"HSE06": 6.01, "DD-r²SCAN": 7.51, "r²SCAN": 5.28}, "growth_of_its_distance_from_the_valence_band_meV_per_GPa": {"HSE06": 17, "DD-r²SCAN": 16, "r²SCAN": 18}, "growth_of_its_distance_from_the_conduction_band_meV_per_GPa": {"HSE06": 29, "DD-r²SCAN": 29, "r²SCAN": 27}}], "agreement_of_the_methods": "Each of the defect's volumes and slopes has 3 methods. Of the 12 that aren't close to zero, they agree on every sign, and their range is a median 5% of the largest size. They agree on the order of the charges' volumes.", "series_in_HSE06": {"hydrostatic_pressure": {"volume_change_%": [-1.5, 0.0, 1.5], "pressure_GPa": [3.14, 0.0, -2.96], "band_gap_eV": [6.74, 6.601, 6.464], "charge_+1": {"change_in_formation_energy_meV": [-66, 0, 57], "the_same_at_the_conduction_band_meV": [74, 0, -80], "mean_distance_from_Si_to_its_3_nearest_O_Å": [1.689, 1.694, 1.699], "mean_distance_from_an_empty_site_of_O_to_its_neighbours_Å": [1.752, 1.771, 1.789]}, "charge_0": {"change_in_formation_energy_meV": [-55, 0, 47], "mean_distance_from_Si_to_its_3_nearest_O_Å": [1.717, 1.722, 1.727], "mean_distance_from_an_empty_site_of_O_to_its_neighbours_Å": [1.662, 1.678, 1.693]}, "charge_-1": {"change_in_formation_energy_meV": [-5, 0, -4], "mean_distance_from_Si_to_its_3_nearest_O_Å": [1.738, 1.743, 1.749], "mean_distance_from_an_empty_site_of_O_to_its_neighbours_Å": [1.602, 1.613, 1.624]}, "(+1/0)_above_the_valence_band_eV": [5.506, 5.496, 5.486], "(0/-1)_above_the_valence_band_eV": [6.057, 6.007, 5.955]}, "biaxial_strain_on_(0 0 1)": {"strain_%": [-2.0, -1.0, 0.0, 1.0, 2.0], "stress_GPa": [-8.42, -4.26, 0.0, 4.25, 8.42], "volume_change_per_unit_strain": 1.5, "band_gap_eV": [6.832, 6.719, 6.601, 6.475, 6.341], "rise_of_the_valence_top_beyond_its_mean_slope_meV": [-4, 0, 0, 0, -1], "charge_+1": {"change_in_formation_energy_meV": [-157, -72, 0, 61, 107], "the_same_at_the_conduction_band_meV": [75, 46, 0, -65, -153], "mean_distance_from_Si_to_its_3_nearest_O_Å": [1.688, 1.691, 1.694, 1.697, 1.7], "mean_distance_from_an_empty_site_of_O_to_its_neighbours_Å": [1.728, 1.749, 1.771, 1.793, 1.818]}, "charge_0": {"change_in_formation_energy_meV": [-166, -76, 0, 58, 94], "mean_distance_from_Si_to_its_3_nearest_O_Å": [1.723, 1.722, 1.722, 1.722, 1.723], "mean_distance_from_an_empty_site_of_O_to_its_neighbours_Å": [1.641, 1.658, 1.678, 1.699, 1.72]}, "charge_-1": {"change_in_formation_energy_meV": [-61, -18, 0, -11, -53], "mean_distance_from_Si_to_its_3_nearest_O_Å": [1.744, 1.744, 1.743, 1.743, 1.742], "mean_distance_from_an_empty_site_of_O_to_its_neighbours_Å": [1.583, 1.597, 1.613, 1.63, 1.648]}, "(+1/0)_above_the_valence_band_eV": [5.486, 5.492, 5.496, 5.493, 5.482], "(0/-1)_above_the_valence_band_eV": [6.112, 6.065, 6.007, 5.938, 5.86]}, "uniaxial_stress_along_[1 0 0]": {"strain_%": [-1.0, 0.0, 1.0], "stress_GPa": [-2.06, 0.0, 2.1], "volume_change_per_unit_strain": 0.44, "band_gap_eV": [6.627, 6.601, 6.574], "charge_+1": {"change_in_formation_energy_meV": [50, 0, -60], "the_same_at_the_conduction_band_meV": [77, 0, -86], "mean_distance_from_Si_to_its_3_nearest_O_Å": [1.693, 1.694, 1.695], "mean_distance_from_an_empty_site_of_O_to_its_neighbours_Å": [1.755, 1.771, 1.787]}, "charge_0": {"change_in_formation_energy_meV": [36, 0, -39], "mean_distance_from_Si_to_its_3_nearest_O_Å": [1.722, 1.722, 1.722], "mean_distance_from_an_empty_site_of_O_to_its_neighbours_Å": [1.666, 1.678, 1.689]}, "charge_-1": {"change_in_formation_energy_meV": [22, 0, -27], "mean_distance_from_Si_to_its_3_nearest_O_Å": [1.744, 1.743, 1.742], "mean_distance_from_an_empty_site_of_O_to_its_neighbours_Å": [1.607, 1.613, 1.619]}, "(+1/0)_above_the_valence_band_eV": [5.481, 5.496, 5.516], "(0/-1)_above_the_valence_band_eV": [5.993, 6.007, 6.02]}}, "run_times": ["HSE06 relaxation and search for lower states of the perfect supercell, in the DFT code (190 atoms): 25 s on one H200.", "HSE06 relaxation and search for lower states, in the DFT code, 3 runs (189 atoms): 27 to 31 s each on one H100.", "HSE06 relaxations and searches for lower states under strain of the perfect supercell, in the DFT code, 3 runs (190 atoms): 43 to 73 s each on one H200.", "HSE06 relaxations and searches for lower states under strain, in the DFT code, 3 runs (189 atoms): 147 to 185 s each on one H100.", "DD-r²SCAN relaxation and search for lower states of the perfect supercell, in the DFT code (190 atoms): 34 s on one H200.", "DD-r²SCAN relaxation and search for lower states, in the DFT code, 3 runs (189 atoms): 41 to 58 s each on one H100.", "r²SCAN relaxation and search for lower states of the perfect supercell, in the DFT code (190 atoms): 121 s on 8 vCPUs (AMD EPYC).", "r²SCAN relaxation and search for lower states, in the DFT code, 3 runs (189 atoms): 127 to 336 s each on 8 vCPUs (AMD EPYC, AMD EPYC 9755, Intel Xeon)."]}